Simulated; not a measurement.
{"title": "Diffusion of Mg through ordered TiTaN₂, as an interstitial", "series": ["Guests in ordered TiTaN₂, between the sites", "Mg in conducting nitrides, between the sites"], "method": "Plane-wave PAW DFT in our DFT code, in a neutral periodic cell of the ideal crystal, of fixed size, at 0 K, with no zero-point energy or spin–orbit coupling. The learned potential PET-OMat-S 1.0 proposed starting structures, and gives none of the values. r²SCAN relaxed them with quicker settings: a 2×2×2 k-mesh, a smearing of 0.2 eV, coarser grids, larger cores for a host's late metals, and plane waves that fade out around 390 eV. r²SCAN's energies are single points at those structures, on a 6×6×6 mesh (interpolated from a coarser one) with that cutoff at 510 eV and a search for lower electronic and magnetic states, and are extrapolated from a smearing of 0.1 eV to none. PBEsol, RPBE and optB86b-vdW gave single points on the coarse mesh, with spin only where r²SCAN has moments and with those structures stretched to each one's own lattice, and take r²SCAN's correction for the mesh. Tantalum has 13 valence electrons.", "search": "The potential found 33 forms and tried 120 paths between them. r²SCAN then made 39 relaxations, screened the saddles that could matter by single points, and made 31 climbing-image elastic bands, from bent starts. No saddle's vibrations were calculated. The search lets the guest push out a host atom that stays near, but adds no other defect to the ideal crystal. This is diffusion through the perfect lattice, while in a real film grain boundaries are often much faster.", "definitions": "The migration barrier is the highest saddle of the lowest path found on which the guest can travel without end, over the defect's lowest form. The highest saddle over the guest's own element is the solution energy plus the barrier. The guest comes from hexagonal close-packed Mg. A relaxation volume is by how much the defect would swell the crystal at a fixed shape (which the bulk modulus also assumes), and directions are on the conventional cell's three axes.", "known_errors": "Interstitials' barriers in compounds haven't been checked against measurements. In tests, a final mesh 1.6 times as dense moved 9 barriers by 0.01 eV on average (0.4% of their size, and 0.03 eV at most), and 21 vacancies' formation energies by 0.03 eV on average (1.4% of their size, and 0.13 eV at most). Cells of twice the size moved 14 barriers by 0.09 eV on average (3.0% of their size, and 0.39 eV at most), and 12 vacancies' formation energies by 0.07 eV on average (2.3% of their size, and 0.29 eV at most). VASP in our DFT code's place moved 7 barriers by 0.01 eV on average (0.3% of their size, and 0.02 eV at most), and 4 vacancies' formation energies by 0.01 eV on average (0.3% of their size, and 0.02 eV at most). The search can miss a lower path or form. Of 53 routes that a test searched again, twice as hard and with other potentials, 4 ended with a saddle or a resting form over 0.1 eV lower, and 2 with one that much higher, by up to 23% of the barrier. ", "doubts": ["Some of these results are doubtful; see the notes after them."], "host": {"name": "ordered TiTaN₂", "structure": "rock salt with its two metals in the γ-LiFeO₂ order, as a model of the random alloy", "space_group": "I4_1/amd (141)", "r²SCAN lattice constants, Å": [4.319, 4.319, 8.647], "r²SCAN bulk modulus, GPa": 322, "supercell": "128 sites, at least 12.22 Å from their images", "formation energy, eV per atom": {"r²SCAN": -1.5, "PBEsol": -1.53, "RPBE": -1.12, "optB86b-vdW": -1.53}, "r²SCAN mean Bader charges, e": {"Ti": 1.74, "Ta": 2.06, "N": -1.9}}, "values": {"migration barrier, eV": {"r²SCAN": 1.39, "PBEsol": 1.32, "RPBE": 1.35, "optB86b-vdW": 1.33}, "solution energy, eV": {"r²SCAN": 7.41, "PBEsol": 8.29, "RPBE": 7.48, "optB86b-vdW": 7.79}, "highest saddle over the guest's own element, eV": {"r²SCAN": 8.8, "PBEsol": 9.61, "RPBE": 8.84, "optB86b-vdW": 9.12}, "directions": "That barrier is for travel along [0 1 0] or any equivalent.", "migration barrier in all three dimensions, eV": {"r²SCAN": 1.55, "PBEsol": 1.33, "RPBE": 1.51, "optB86b-vdW": 1.39}, "with the guest never resting on a host atom's site": {"lowest such form over the lowest of all, eV": {"r²SCAN": 0.69, "PBEsol": 0.81, "RPBE": 0.88, "optB86b-vdW": 0.81}, "migration barrier from that form, eV": {"r²SCAN": 0.86, "PBEsol": 0.52, "RPBE": 0.63, "optB86b-vdW": 0.58}}, "agreement": "r²SCAN, PBEsol, RPBE and optB86b-vdW put the migration barrier from 1.32 to 1.39 eV, a spread of 5% of r²SCAN's value."}, "rates": {"about": "Each is log₁₀ of a rate in s⁻¹, as ν exp(−E/kT) with that functional's energy. ν is 4.5 THz, the frequency in a sine-shaped well of the limiting hop's r²SCAN height, length and mass. That leaves out the entropy and the number of equivalent hops, which can add two or more decades, and an error of 0.1 eV is 0.75 decades at 400 °C.", "one interstitial's passages over the highest saddle": {"100 °C": {"r²SCAN": -6.2, "PBEsol": -5.1, "RPBE": -5.6, "optB86b-vdW": -5.4}, "400 °C": {"r²SCAN": 2.2, "PBEsol": 2.8, "RPBE": 2.5, "optB86b-vdW": 2.7}, "800 °C": {"r²SCAN": 6.1, "PBEsol": 6.5, "RPBE": 6.3, "optB86b-vdW": 6.4}}}, "the lowest form, in r²SCAN": {"form": "The guest is on a site of Ti, 0.04 Å from its centre. Empty or shared site: Ti (3.0 Å from the guest). An atom of Ti (3.2 Å from the guest) lies off the sites, 1.95 Å from an atom of N. An atom of Ti (3.3 Å from the guest) lies off the sites, 1.94 Å from an atom of N.", "guest's nearest atoms' distances, Å": {"N": [2.13, 2.13, 2.17, 2.17, 2.18, 2.19]}, "guest's Bader charge, e": 1.73, "guest's Bader volume, Å³": 4.4, "guest's moment, μB": 0.0, "relaxation volume, Å³": 22.3, "atoms around the guest (x y z from it, Å)": "N 0.00 2.13 0.06; N 0.03 -2.13 0.03; N 0.20 0.06 -2.16; N 0.05 -0.02 2.17; N -2.16 -0.05 0.26; N 2.19 0.00 0.05; Ti 2.20 -0.08 -2.08; Ti 0.04 2.18 2.15; Ta -2.21 2.12 -0.08; Ta -0.04 -2.13 -2.21; Ta 2.15 -2.20 -0.01; Ta -2.06 0.10 2.29; Ta 2.17 0.03 2.22; Ta 2.19 2.21 0.05; Ta 0.21 2.37 -2.05; Ti -0.02 -2.23 2.21; Ta -2.08 -2.35 0.22; Ti -2.77 -0.54 -1.52; Ti -1.59 0.68 -2.81"}, "the highest saddle, in r²SCAN": {"on a hop in which": "an atom of Ti moves 1.61 Å and the guest moves 1.42 Å", "guest's nearest atoms' distances, Å": {"N": [1.85, 1.88, 2.01], "Ti": [2.15], "Ta": [2.4]}, "guest's Bader charge, e": 1.63, "guest's Bader volume, Å³": 4.0, "guest's moment, μB": 0.0, "relaxation volume, Å³": 21.0, "atoms around the guest (x y z from it, Å)": "N 0.83 -0.38 1.61; N -1.63 -0.36 -0.88; N 0.79 1.64 -0.84; Ti 1.49 -0.33 -1.52; Ta -1.68 -0.46 1.65; N 0.76 -2.15 -0.80; N -1.30 1.65 1.26; Ti 0.87 1.97 1.49; Ta -1.53 1.93 -0.95; Ti 0.84 -2.55 1.30; Ta -1.37 -2.56 -0.85; N -1.38 -2.49 1.38; N 0.72 -0.35 -3.25; N 3.24 -0.35 -0.79; Ta 3.02 -0.39 1.42; Ti -1.45 -0.36 -3.03"}, "path": {"about": "Energies here are r²SCAN's with the quicker settings, over form A, which is the lowest with the final ones. These hops can be repeated without end, and each round advances the guest by 2.16 Å along [0 1 0] on average.", "forms": {"A": {"energy, eV": 0.0, "form": "The guest is on a site of Ti, 0.04 Å from its centre. Empty or shared site: Ti (3.0 Å from the guest). An atom of Ti (3.2 Å from the guest) lies off the sites, 1.95 Å from an atom of N. An atom of Ti (3.3 Å from the guest) lies off the sites, 1.94 Å from an atom of N."}, "B": {"energy, eV": 0.01, "form": "The guest is on a site of Ti, 0.25 Å from its centre. Empty or shared site: Ti (3.3 Å from the guest). An atom of Ti (2.5 Å from the guest) lies off the sites, 1.95 Å from an atom of N. An atom of Ti (4.3 Å from the guest) lies off the sites, 1.95 Å from an atom of N."}, "C": {"energy, eV": 0.63, "form": "The guest is on a site of Ti, 0.4 Å from its centre. Empty or shared site: Ti (3.5 Å from the guest). An atom of Ti (2.3 Å from the guest) lies off the sites, 1.89 Å from an atom of N. An atom of Ti (4.4 Å from the guest) lies off the sites, 1.88 Å from an atom of N."}, "D": {"energy, eV": 0.71, "form": "The guest lies off the sites, 1.69 Å from the nearest."}}, "hops": [{"from": "A", "to": "B", "in which": "an atom of Ti moves 1.24 Å and an atom of Ti moves 1.17 Å", "top, eV": 0.54}, {"from": "B", "to": "C", "in which": "an atom of Ti moves 0.68 Å, an atom of Ti moves 0.66 Å, an atom of N moves 0.64 Å and an atom of N moves 0.56 Å", "top, eV": 0.83}, {"from": "C", "to": "D", "in which": "an atom of Ti moves 1.61 Å and the guest moves 1.42 Å", "top, eV": 1.35}, {"from": "D", "to": "C", "in which": "an atom of Ti moves 1.61 Å and the guest moves 1.42 Å", "top, eV": 1.35}, {"from": "C", "to": "B", "in which": "an atom of Ti moves 0.68 Å, an atom of Ti moves 0.66 Å, an atom of N moves 0.64 Å and an atom of N moves 0.56 Å", "top, eV": 0.83}, {"from": "B", "to": "A", "in which": "an atom of Ti moves 1.24 Å and an atom of Ti moves 1.17 Å", "top, eV": 0.54}]}, "notes_on_the_results": {"doubts": ["With the quicker settings r²SCAN also found a structure 0.19 eV under the lowest interstitial, in which the defect has come apart or disordered the host. It isn't counted."]}, "run_times": ["r²SCAN relaxation of the perfect supercell, in our DFT code (128 atoms): 82 s on 16 vCPUs (AMD EPYC).", "r²SCAN single points at the full cutoff, on the fine mesh with a search for lower electronic states, and on the coarse mesh, in our DFT code (128 atoms): 733 s on 32 vCPUs (AMD EPYC).", "single points in PBEsol, RPBE, optB86b-vdW, in our DFT code (128 atoms): 118 s on 8 vCPUs (AMD EPYC).", "relaxations of a reference crystal or molecule in each functional, in our DFT code, 10 runs (1 to 8 atoms): 5 to 110 s each on 8 vCPUs (AMD EPYC).", "a search for forms and paths with the learned potential PET-OMat-S 1.0, which only proposes structures, 2 runs (129 atoms): 1,353 to 2,235 s each on 8 vCPUs (AMD EPYC).", "a stretch of the search for the lowest path, which is many r²SCAN relaxations and elastic bands, in our DFT code (129 atoms): 1,114 s on one H100.", "r²SCAN single points at the full cutoff, on the fine mesh with a search for lower electronic states, and on the coarse mesh, in our DFT code, 7 runs (129 atoms): 44 to 64 s each on one H100.", "single points in PBEsol, RPBE, optB86b-vdW, in our DFT code (129 atoms): 43 s on one H100."]}